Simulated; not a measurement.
{"material": "P4₂/mnm GeO₂(100) on P4₂/nmc ZrO₂(100)", "family": "junctions of semiconductors and insulators", "design": {"substrate": "ZrO2 P4_2/nmc", "film": "GeO2", "fit": 1}, "method": "One abrupt interface between two stoichiometric slabs in vacuum, at 0 K, with the film strained to the substrate. Indices are on the axes of each space group's standard setting. Each crystal was relaxed beforehand in r²SCAN+rVV10 in VASP. The learned potential PET-MAD ranked its faces and endings, and with D3 chose the arrangement, and but for magnetic metals and some other magnets set the film's thinning and inner displacements and each slab's far face, which DFT holds as they are. r²SCAN+rVV10 in our DFT code (PAW, 480 eV, dipole correction) relaxed up to 6 Å on each side of the interface, and the same atoms of each slab alone, for up to three pairs of endings. The values are those of the pair with the highest work of separation less the cost of its two cuts, which is the potential's less what the bare slabs gain in DFT. Band edges are those of the unstrained bulk crystals in HSE06, plus any spin–orbit shift from r²SCAN in VASP, lined up by the atoms' potentials in each slab's middle, and followed to the interface along any field there.", "check_against_measurements": {"summary": "The valence offsets were compared with published measurements on 103 pairs, whatever face was measured, and the conduction offsets on 40, many of them derived from measured gaps. They were 0.91 and 0.93 eV off (root mean square). Half of the valence offsets were within 0.38 eV, but 19 missed by over 1 eV, and the worst by 3.9 eV. Sorted afterwards, those with a face that is said to be made neutral by a partly filled plane, or with a warning of a field, did no better than predicting no change, and those with a gap of over 6 eV were about 1.2 eV off. The work and the dipole are unchecked. About a fifth of the library was added after this comparison: most of its magnets, ordered alloys and semimetals, every crystal of over 24 atoms, and those with Pr, Nd or a noble gas.", "properties": {"valence offset": {"bar": "missed, with a mean error in a change of 0.92 eV, against a bar of 0.35 and 1.76 for predicting no change", "least_change_taken_as_resolved": "0.95 eV"}, "conduction offset": {"bar": "missed, with a mean error in a change of 0.70 eV, against a bar of 0.35 and 1.42 for predicting no change", "least_change_taken_as_resolved": "0.95 eV"}}}, "warnings": ["Nothing tests how far the two crystals would react in time, or whether this interface could be grown. Other faces, endings or oxygen contents can give very different values."], "caution": "Some of these results are doubtful; see the notes after them.", "substrate": {"formula": "ZrO2", "space_group": "P4_2/nmc", "lattice_lengths_A": [3.596, 3.596, 5.201], "face": "(100)", "cells_in_the_ending": 1, "outer_planes_before_relaxing": "ZrO₂, ZrO₂ at 1.8 Å", "on_the_relaxed_bare_face": "each element's outermost atom lies at a depth of 0.0 Å for O and 0.3 Å for Zr", "hse06_gap_eV": 5.69, "r2scan_rvv10_gap_without_spin_orbit_coupling_eV": 4.58, "spin_orbit_coupling_included": true, "bare_ionisation_energy_eV": 7.11, "bare_electron_affinity_eV": 1.42}, "film": {"formula": "GeO2", "space_group": "P4_2/mnm", "lattice_lengths_A": [4.4, 4.4, 2.875], "face": "(100)", "cells_in_the_ending": 1, "outer_planes_before_relaxing": "O, Ge at 0.9 Å, O at 1.7 Å, O at 2.2 Å", "on_the_relaxed_bare_face": "each element's outermost atom lies at a depth of 0.0 Å for O and 0.9 Å for Ge", "note": "The lattice lengths are the unstrained crystal's, and the bare levels the strained film's.", "hse06_gap_eV": 3.75, "r2scan_rvv10_gap_without_spin_orbit_coupling_eV": 2.51, "spin_orbit_coupling_included": true, "bare_ionisation_energy_eV": 9.38, "bare_electron_affinity_eV": 5.63}, "fit": "3 cells of GeO₂(100) on 2 of ZrO₂(100), with [01-1] along [001], in 37.4 Å² and 138 atoms; the film is strained by +3.0% and −4.3% in the plane and +0.9% along its normal", "values": {"valence_offset_eV": -0.05, "conduction_offset_eV": -1.99, "work_of_separation_J_per_m2": 1.27, "shortest_distance_across_A": 1.78, "interface_dipole_eV": 2.21, "alignment": "between types I and II, as the two valence edges are nearly level"}, "standard_errors": {}, "definitions": {"valence_offset_eV": "The film's valence edge less the substrate's.", "conduction_offset_eV": "The film's conduction edge less the substrate's.", "work_of_separation_J_per_m2": "The energy to part the interface into two relaxed slabs, with the film still strained.", "shortest_distance_across_A": "The shortest distance between an atom of the substrate and one of the film.", "interface_dipole_eV": "How far joining raises the film's levels against the substrate's, from where a common vacuum level puts them."}, "search": ["the learned potential PET-MAD, with D3's dispersion, relaxed 32 placings, and has a work of separation of 0.75 J/m² for this one", "ZrO₂ ends, before relaxing and in one cell of its face, in ZrO₂, ZrO₂ at 1.8 Å", "GeO₂ ends, before relaxing and in one cell of its face, in O, Ge at 0.9 Å, O at 1.7 Å, O at 2.2 Å"], "other_endings": [], "bonding": "shortest distance across 1.78 Å (Ge–O, the film's atom first); contacts within 1.17 times their covalent radii and 0.7 Å of both atoms' shortest: Ge–O 2.7 per nm² at 1.78 Å, O–Zr 5.3 per nm² at 2.16–2.25 Å", "structure": {"cell_A": [[0.0, 5.201, 0.0], [-7.192, 0.0, 0.0], [0.0, 0.0, 51.2]], "symbols": "Zr O O Zr O O Zr O O Zr O O Zr O O Zr O O Zr O O Zr O O Zr O O Zr O O Zr O O Zr O O Zr O O Zr O O Zr O O Zr O O Zr O O Zr O O Zr O O Zr O O Zr O O Zr O O O Ge O O Ge O O Ge O O Ge O O Ge O O Ge O O Ge O O Ge O O Ge O O Ge O O Ge O O Ge O O Ge O O Ge O O Ge O O Ge O O Ge O O Ge O O Ge O O Ge O O Ge O O Ge O O Ge O O Ge O", "substrate_atoms": 66, "positions_from_the_learned_potential_A": [[-3.6, 2.11, 7.06], [-1.8, 0.98, 6.72], [-1.8, 3.43, 6.78], [-1.8, 4.76, 8.33], [-3.59, 0.75, 8.58], [-3.6, 3.39, 8.62], [-3.59, 2.55, 10.55], [-1.8, 1.6, 10.55], [-1.8, 4.19, 10.39], [-1.8, 0.0, 12.23], [-3.6, 1.04, 12.23], [-3.6, 3.64, 12.23], [-3.6, 2.6, 14.03], [-1.8, 1.56, 14.03], [-1.8, 4.16, 14.03], [-1.8, 0.0, 15.83], [-3.6, 1.04, 15.83], [-3.6, 3.64, 15.83], [-3.6, 2.6, 17.63], [-1.8, 1.56, 17.63], [-1.8, 4.16, 17.63], [-1.8, 0.0, 19.43], [-3.6, 1.04, 19.43], [-3.6, 3.64, 19.43], [-3.59, 2.57, 21.16], [-1.79, 1.61, 21.12], [-1.79, 4.2, 21.24], [-1.79, 4.96, 23.25], [-3.57, 0.91, 23.07], [-3.65, 3.53, 22.98], [-3.56, 2.3, 24.64], [-1.71, 1.19, 24.86], [-1.94, 3.69, 24.8], [-0.0, 2.11, 7.06], [-5.39, 0.98, 6.72], [-5.39, 3.43, 6.78], [-5.39, 4.76, 8.33], [-7.19, 0.75, 8.58], [-0.0, 3.39, 8.62], [-7.19, 2.55, 10.55], [-5.39, 1.6, 10.55], [-5.4, 4.19, 10.39], [-5.39, 0.0, 12.23], [0.0, 1.04, 12.23], [0.0, 3.64, 12.23], [0.0, 2.6, 14.03], [-5.39, 1.56, 14.03], [-5.39, 4.16, 14.03], [-5.39, 0.0, 15.83], [0.0, 1.04, 15.83], [0.0, 3.64, 15.83], [0.0, 2.6, 17.63], [-5.39, 1.56, 17.63], [-5.39, 4.16, 17.63], [-5.39, 0.0, 19.43], [0.0, 1.04, 19.43], [0.0, 3.64, 19.43], [-7.18, 2.57, 21.17], [-5.38, 1.62, 21.1], [-5.43, 4.22, 21.24], [-5.38, 4.92, 23.28], [-7.17, 0.91, 23.01], [-7.19, 3.54, 23.05], [-7.15, 2.31, 24.63], [-5.4, 1.19, 24.82], [-5.36, 3.64, 24.88], [-5.5, 2.46, 44.48], [-6.4, 1.15, 43.52], [-4.63, 1.11, 42.76], [-7.06, 2.04, 42.08], [-6.39, 3.65, 41.29], [-5.69, 0.02, 40.47], [-5.69, 2.62, 39.9], [-6.39, 1.05, 39.07], [-4.71, 1.22, 38.24], [-7.11, 2.08, 37.69], [-6.39, 3.65, 36.85], [-5.68, 0.02, 36.02], [-5.68, 2.62, 35.47], [-6.39, 1.05, 34.63], [-4.71, 1.22, 33.8], [-7.11, 2.08, 33.25], [-6.39, 3.65, 32.41], [-5.69, 0.02, 31.57], [-5.68, 2.63, 31.01], [-6.4, 1.06, 30.23], [-4.65, 1.17, 29.43], [-7.04, 2.0, 28.81], [-6.36, 3.7, 28.01], [-5.62, 5.13, 27.13], [-0.71, 0.72, 44.48], [-1.61, 4.62, 43.52], [-7.02, 4.57, 42.76], [-2.26, 0.3, 42.08], [-1.6, 1.92, 41.29], [-0.89, 3.49, 40.47], [-0.89, 0.89, 39.9], [-1.6, 4.52, 39.07], [-7.11, 4.68, 38.24], [-2.31, 0.35, 37.69], [-1.6, 1.92, 36.85], [-0.89, 3.49, 36.02], [-0.89, 0.88, 35.47], [-1.6, 4.52, 34.63], [-7.11, 4.68, 33.8], [-2.31, 0.35, 33.25], [-1.6, 1.92, 32.41], [-0.89, 3.48, 31.56], [-0.92, 0.88, 30.99], [-1.59, 4.51, 30.18], [-7.1, 4.64, 29.37], [-2.23, 0.24, 28.6], [-1.61, 1.96, 27.94], [-0.5, 3.07, 26.88], [-3.1, 4.19, 44.48], [-4.0, 2.89, 43.52], [-2.23, 2.84, 42.76], [-4.66, 3.77, 42.08], [-3.99, 0.19, 41.29], [-3.29, 1.76, 40.47], [-3.29, 4.36, 39.9], [-4.0, 2.79, 39.07], [-2.31, 2.95, 38.24], [-4.71, 3.82, 37.69], [-4.0, 0.18, 36.85], [-3.28, 1.75, 36.02], [-3.28, 4.35, 35.47], [-4.0, 2.79, 34.63], [-2.31, 2.95, 33.8], [-4.71, 3.82, 33.25], [-4.0, 0.18, 32.41], [-3.28, 1.76, 31.57], [-3.29, 4.37, 30.96], [-3.99, 2.78, 30.2], [-2.26, 2.93, 29.33], [-4.62, 3.69, 28.71], [-4.07, 0.32, 27.95], [-3.25, 1.72, 27.02]], "relaxed_positions_A": [[-3.6, 2.11, 7.06], [-1.8, 0.98, 6.72], [-1.8, 3.43, 6.78], [-1.8, 4.76, 8.33], [-3.59, 0.75, 8.58], [-3.6, 3.39, 8.62], [-3.59, 2.55, 10.55], [-1.8, 1.6, 10.55], [-1.8, 4.19, 10.39], [-1.8, 0.0, 12.23], [-3.6, 1.04, 12.23], [-3.6, 3.64, 12.23], [-3.6, 2.6, 14.03], [-1.8, 1.56, 14.03], [-1.8, 4.16, 14.03], [-1.8, 0.0, 15.83], [-3.6, 1.04, 15.83], [-3.6, 3.64, 15.83], [-3.6, 2.6, 17.63], [-1.8, 1.56, 17.63], [-1.8, 4.16, 17.63], [-1.8, 0.0, 19.43], [-3.6, 1.04, 19.43], [-3.6, 3.64, 19.43], [-3.58, 2.6, 21.2], [-1.81, 1.55, 21.09], [-1.77, 4.1, 21.24], [-1.77, 5.01, 23.05], [-3.28, 1.18, 23.29], [-3.74, 3.81, 22.91], [-3.72, 2.66, 24.72], [-0.78, 1.43, 26.11], [-1.85, 3.64, 24.58], [-0.0, 2.11, 7.06], [-5.39, 0.98, 6.72], [-5.39, 3.43, 6.78], [-5.39, 4.76, 8.33], [-7.19, 0.75, 8.58], [-0.0, 3.39, 8.62], [-7.19, 2.55, 10.55], [-5.39, 1.6, 10.55], [-5.4, 4.19, 10.39], [-5.39, 0.0, 12.23], [0.0, 1.04, 12.23], [0.0, 3.64, 12.23], [0.0, 2.6, 14.03], [-5.39, 1.56, 14.03], [-5.39, 4.16, 14.03], [-5.39, 0.0, 15.83], [0.0, 1.04, 15.83], [0.0, 3.64, 15.83], [0.0, 2.6, 17.63], [-5.39, 1.56, 17.63], [-5.39, 4.16, 17.63], [-5.39, 0.0, 19.43], [0.0, 1.04, 19.43], [0.0, 3.64, 19.43], [-7.18, 2.6, 21.23], [-5.36, 1.52, 21.42], [-5.44, 4.15, 21.15], [-5.41, 5.18, 23.13], [-7.44, 1.18, 23.16], [-7.05, 3.8, 22.99], [-7.05, 2.66, 24.82], [-5.39, 1.46, 24.54], [-5.31, 3.93, 24.92], [-5.29, 2.94, 44.21], [-6.19, 1.64, 43.26], [-4.41, 1.59, 42.49], [-6.84, 2.52, 41.82], [-6.18, 4.14, 41.03], [-5.47, 0.51, 40.21], [-5.47, 3.11, 39.63], [-6.18, 1.54, 38.81], [-4.5, 1.7, 37.97], [-6.89, 2.57, 37.43], [-6.18, 4.14, 36.59], [-5.47, 0.5, 35.75], [-5.47, 3.1, 35.21], [-6.18, 1.54, 34.37], [-4.5, 1.7, 33.53], [-6.89, 2.57, 32.99], [-6.18, 4.14, 32.15], [-5.48, 0.52, 31.34], [-5.46, 3.13, 30.78], [-6.21, 1.59, 29.98], [-4.45, 1.66, 29.23], [-6.8, 2.53, 28.53], [-6.15, 4.29, 27.77], [-5.34, 5.68, 26.93], [-0.49, 1.21, 44.21], [-1.39, 5.11, 43.26], [-6.81, 5.06, 42.49], [-2.05, 0.79, 41.82], [-1.38, 2.41, 41.03], [-0.68, 3.98, 40.21], [-0.68, 1.38, 39.63], [-1.39, 5.0, 38.81], [-6.89, 5.17, 37.97], [-2.1, 0.84, 37.43], [-1.39, 2.4, 36.59], [-0.67, 3.97, 35.75], [-0.67, 1.37, 35.21], [-1.39, 5.0, 34.37], [-6.89, 5.17, 33.53], [-2.1, 0.84, 32.99], [-1.39, 2.4, 32.15], [-0.68, 3.96, 31.31], [-0.71, 1.36, 30.75], [-1.39, 4.97, 29.89], [-6.88, 5.18, 29.14], [-2.09, 0.75, 28.42], [-1.27, 2.33, 27.56], [-0.29, 3.84, 26.69], [-2.89, 4.68, 44.21], [-3.79, 3.37, 43.26], [-2.01, 3.33, 42.49], [-4.45, 4.26, 41.82], [-3.78, 0.67, 41.03], [-3.08, 2.24, 40.21], [-3.08, 4.84, 39.63], [-3.78, 3.27, 38.81], [-2.1, 3.44, 37.97], [-4.5, 4.3, 37.43], [-3.78, 0.67, 36.59], [-3.07, 2.24, 35.75], [-3.07, 4.84, 35.21], [-3.78, 3.27, 34.37], [-2.1, 3.44, 33.53], [-4.5, 4.3, 32.99], [-3.78, 0.67, 32.15], [-3.07, 2.25, 31.33], [-3.07, 4.83, 30.73], [-3.74, 3.25, 29.93], [-2.03, 3.37, 29.02], [-4.41, 4.19, 28.49], [-3.84, 0.81, 27.8], [-3.19, 2.17, 26.75]], "largest_force_eV_per_A": 0.077}, "notes_on_the_results": {"warnings": ["The joined cell has rearranged, moving an atom of O in ZrO₂ by 1.6 Å, and another search could end elsewhere.", "The crystals have begun to react or mix, and the values include that. These atoms have lost at least half of their shortest bonds to their own crystal, and are bonded to the other: 1 O of ZrO₂ (from Zr to Ge)."]}, "run_times": ["structure search with the learned potential PET-MAD and D3 (138 atoms): 349 s on 16 vCPUs (AMD EPYC).", "r²SCAN+rVV10 potentials and edges of a bulk crystal in our DFT code, 2 runs (6 atoms): 4 s each on 16 vCPUs (AMD EPYC).", "HSE06 band edges of a bulk crystal in our DFT code, 2 runs (6 atoms): 5 to 6 s each on 16 vCPUs (AMD EPYC).", "r²SCAN+rVV10 relaxation of a slab in our DFT code, 4 runs (66 to 138 atoms): 32 to 802 s each on 16 vCPUs (AMD EPYC).", "r²SCAN+rVV10 single point of a slab in our DFT code, 3 runs (66 to 138 atoms): 17 to 143 s each on 16 vCPUs (AMD EPYC, Intel Xeon)."]}